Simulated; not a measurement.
{"formula": "Sc3PtGa3", "space_group": "C2/m", "property": "plasma frequency and Fermi velocity", "method": {"name": "r²SCAN", "program": "The DFT code and BoltzTraP2 26.3.1", "known_error": "In our tests on 28 metals, its plasma frequencies missed the measured ones by 13% in the median and were mostly too high, most of all in the magnets Fe and FeSn, at 1.7 and 2.6 times the measured."}, "notes": ["BoltzTraP2 interpolated the bands from 1796 irreducible k-points. The sums over the Fermi surface are at 300 K, without spin–orbit coupling. The plasma frequency is Drude's, unscreened. All electrons are taken to have one mean free path λ, which isn't calculated. Correlations that make electrons heavier are left out."], "structure": {"cell": {"a": 10.087, "b": 4.115, "c": 13.513, "beta": 108.61}, "sites": [["Sc", "4i", 0.0268, 0, 0.3786], ["Sc", "4i", 0.1054, 0, 0.9255], ["Sc", "4i", 0.2311, 0, 0.2313], ["Pt", "4i", 0.2581, 0, 0.6193], ["Ga", "4i", 0.3651, 0, 0.464], ["Ga", "4i", 0.3873, 0, 0.925], ["Ga", "4i", 0.4844, 0, 0.7739]], "relaxed_in": "r²SCAN", "starting_structure": "a guess, made by putting other elements into a known structure and scaling its cell"}, "values": {"plasma_frequency_eV": 2.92, "rms_fermi_velocity_1e5_m_per_s": 3.56, "resistivity_times_mean_free_path_1e-16_ohm_m2": 22.2, "lowest_plasma_frequency_eV": 1.96, "highest_plasma_frequency_eV": 4.01, "resistivity_times_mean_free_path_along_best_axis_1e-16_ohm_m2": 12.8, "resistivity_times_mean_free_path_along_worst_axis_1e-16_ohm_m2": 39.7}, "ground_state": {"method": "r²SCAN", "program": "dft", "energy_above_hull_meV_per_atom": 25, "magnetic_order": "none"}, "notes_on_the_results": {"notes": ["The plasma frequency is 4.01 eV along b, 2.40 at 4° from a and 1.96 at 4° from the normal to the ab plane, with a root mean square of 2.92. On their own k-mesh, these sums have 0.49 states per eV and atom at the Fermi level.", "The resistivity times λ is 12.8 × 10⁻¹⁶ Ω m² along b, 31.4 at 5° from a and 39.7 at 5° from the normal to the ab plane, with a harmonic mean of 22.2."]}, "run_times": {"this_property": ["r²SCAN single point with band energies, 8 runs (14 atoms, 200 k-points): from 15 s (bands at 82 k-points) to 61 s (bands at 898 k-points) on 16 vCPUs, summing to 4.6 min.", "BoltzTraP2, band interpolation and Boltzmann transport, 4 runs (14 atoms, 11 bands): from 3 s (82 irreducible k-points) to 21 s (1,796 irreducible k-points) on 4 vCPUs (AMD EPYC), summing to 33 s.", "Together these used 76 vCPU-minutes."]}}